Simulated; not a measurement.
{"formula": "Cu5In2S7", "space_group": "C2", "property": "Bader charges", "method": {"name": "r²SCAN, with Bader's analysis of the density", "program": "our DFT code", "known_error": "In our tests on over 100 crystals, our DFT code's and VASP's mean charges of an element differed by 0.01 e in the median, and by about 0.3 e at most, in perchlorates, where our DFT code's match a calculation with all the electrons."}, "notes": ["Sites are numbered by element in the order of the structure's list, and are given only where an element's atoms differ by 0.05 e or more.", "A Bader charge is not an oxidation state: in a salt it's usually smaller, and in an alloy it also counts how the atoms share the space.", "Our own script averages the atoms' charges, and gives any maximum of the density on a bond between two like atoms of a non-metal or metalloid to those atoms.", "Electrons between the atoms, as in an electride, count as an atom's unless the density has a maximum there."], "values": {"mean_charges_e": {"Cu": 0.62, "In": 1.31, "S": -0.81}, "charges_of_unlike_sites_e": {"S1": -0.88, "S2": -0.8, "S3": -0.8, "S4": -0.8}, "mean_basin_volumes_Å3": {"Cu": 13.3, "In": 18.4, "S": 24.1}}, "structure": {"cell": {"a": 12.04, "b": 5.379, "c": 8.492, "beta": 98.68}, "sites": [["Cu", "2a", 0, 0, 0], ["Cu", "4c", 0.1472, 0.998, 0.4236], ["Cu", "4c", 0.2146, 0.5011, 0.143], ["In", "4c", 0.0744, 0.5072, 0.7228], ["S", "2b", 0, 0.2196, 0.5], ["S", "4c", 0.0818, 0.7651, 0.2084], ["S", "4c", 0.148, 0.2299, 0.946], ["S", "4c", 0.2227, 0.7712, 0.6371]], "relaxed_in": "r²SCAN", "starting_structure": "a guess, made by putting other elements into another crystal's structure, and relaxing or resizing it with learned potentials"}, "ground_state": {"method": "r²SCAN", "program": "our DFT code", "energy_above_hull_meV_per_atom": 2, "magnetic_order": "none"}, "run_times": {"this_property": ["Our DFT code, r²SCAN single point with Bader charges (14 atoms, 360 k-points): 37 s on 16 vCPUs (AMD EPYC)."]}}